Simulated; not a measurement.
{"series": "Ordered monolayers: R = 1H,1H,2H,2H-perfluorohexyl; bare Cu₂O(111); 2.15 molecules per nm²", "what_changes": "the head", "about": "These values are gathered from the members' own records, and the series may have further members that aren't given here. A pair of members is compared in the methods that have both. The methods disagree on it if two put it in opposite orders, each by more than any stated margin, and it's otherwise too close to tell if one is within that margin. Signs are counted likewise. A percentage is null where the mean size is within the margin. Agreement between methods doesn't show that they're right.", "quantities": [{"quantity": "the energy of the equation, per molecule, in eV", "methods_and_checks": ["Plane-wave PAW DFT in VASP 6.6.1, at 0 K with no vibrations. rev-vdW-DF2 relaxed the structures, and r²SCAN+rVV10, optB88-vdW and BEEF-vdW are single points on those. These calculations missed our marks against measured monolayers, as their changes of work function are off by 69 to 87%, mostly too negative, and their energies are unchecked. A second, harder search of 55 random layers found a packing over 0.1 eV lower for 3 of them, by up to 0.3 eV (16%). It moved their changes of work function, which depend strongly on the packing, by about 0.14 eV (12%) on average, and by up to 1.6 eV."], "members": [{"member": "R–COOH → RCOO* + H*", "note": "Protons moved as it relaxed. In each cell the molecules have given 1 to the face, where by the equation they give 2. The values are of the relaxed structure. One of the face's Cu has moved by 1.4 Å under the layer, and the values include that change of the face.", "rev-vdW-DF2": -1.89, "r²SCAN+rVV10": -2.09, "optB88-vdW": -2.19, "BEEF-vdW": -1.71}, {"member": "R–PO(OH)₂ → RPO₃H* + H*", "note": "A proton has passed between the cell's heads, which hold 0 and 2 acidic H, so the equation gives only their average form. Protons have made water of 1 of the face's own O in each cell, which stays in the layer. One of the face's O has moved by 3.6 Å under the layer, and the values include that change of the face.", "rev-vdW-DF2": -2.66, "r²SCAN+rVV10": -3.01, "optB88-vdW": -2.98, "BEEF-vdW": -2.28}, {"member": "R–SH → RS* + H*", "note": "One of the face's O has moved by 2.6 Å under the layer, and the values include that change of the face.", "rev-vdW-DF2": -2.39, "r²SCAN+rVV10": -2.71, "optB88-vdW": -2.62, "BEEF-vdW": -2.09}], "agreement": {"margin": 0.1, "all methods": {"on_each_member's_sign": {"agree": 3, "disagree": 0}, "on_each_pair's_order": {"agree": 3, "disagree": 0}}, "r²SCAN+rVV10 against rev-vdW-DF2": {"on_each_member's_sign": {"agree": 3, "disagree": 0}, "on_each_pair's_order": {"agree": 3, "disagree": 0}, "mean_difference": -0.29, "mean_absolute_difference_as_percent_of_the_mean_size": 12.5, "mean_absolute_difference_in_changes_between_members_as_percent_of_their_mean_size": 19.5}, "optB88-vdW against rev-vdW-DF2": {"on_each_member's_sign": {"agree": 3, "disagree": 0}, "on_each_pair's_order": {"agree": 3, "disagree": 0}, "mean_difference": -0.283, "mean_absolute_difference_as_percent_of_the_mean_size": 12.2, "mean_absolute_difference_in_changes_between_members_as_percent_of_their_mean_size": 11.7}, "BEEF-vdW against rev-vdW-DF2": {"on_each_member's_sign": {"agree": 3, "disagree": 0}, "on_each_pair's_order": {"agree": 3, "disagree": 0}, "mean_difference": 0.287, "mean_absolute_difference_as_percent_of_the_mean_size": 12.4, "mean_absolute_difference_in_changes_between_members_as_percent_of_their_mean_size": 26.0}}}, {"quantity": "the change of work function, in eV", "methods_and_checks": ["Plane-wave PAW DFT in VASP 6.6.1, at 0 K with no vibrations. rev-vdW-DF2 relaxed the structures, and r²SCAN+rVV10, optB88-vdW and BEEF-vdW are single points on those. These calculations missed our marks against measured monolayers, as their changes of work function are off by 69 to 87%, mostly too negative, and their energies are unchecked. A second, harder search of 55 random layers found a packing over 0.1 eV lower for 3 of them, by up to 0.3 eV (16%). It moved their changes of work function, which depend strongly on the packing, by about 0.14 eV (12%) on average, and by up to 1.6 eV."], "members": [{"member": "R–COOH → RCOO* + H*", "note": "Protons moved as it relaxed. In each cell the molecules have given 1 to the face, where by the equation they give 2. The values are of the relaxed structure. One of the face's Cu has moved by 1.4 Å under the layer, and the values include that change of the face.", "rev-vdW-DF2": -0.33, "r²SCAN+rVV10": -0.35, "optB88-vdW": -0.33, "BEEF-vdW": -0.25}, {"member": "R–PO(OH)₂ → RPO₃H* + H*", "note": "A proton has passed between the cell's heads, which hold 0 and 2 acidic H, so the equation gives only their average form. Protons have made water of 1 of the face's own O in each cell, which stays in the layer. One of the face's O has moved by 3.6 Å under the layer, and the values include that change of the face.", "rev-vdW-DF2": 0.02, "r²SCAN+rVV10": 0.05, "optB88-vdW": 0.03, "BEEF-vdW": 0.14}, {"member": "R–SH → RS* + H*", "note": "One of the face's O has moved by 2.6 Å under the layer, and the values include that change of the face.", "rev-vdW-DF2": -0.12, "r²SCAN+rVV10": -0.1, "optB88-vdW": -0.12, "BEEF-vdW": -0.03}], "agreement": {"margin": 0.3, "all methods": {"on_each_member's_sign": {"agree": 0, "disagree": 0, "too_close_to_tell": 3}, "on_each_pair's_order": {"agree": 1, "disagree": 0, "too_close_to_tell": 2}}, "r²SCAN+rVV10 against rev-vdW-DF2": {"on_each_member's_sign": {"agree": 1, "disagree": 0, "too_close_to_tell": 2}, "on_each_pair's_order": {"agree": 1, "disagree": 0, "too_close_to_tell": 2}, "mean_difference": 0.01, "mean_absolute_difference_as_percent_of_the_mean_size": null, "mean_absolute_difference_in_changes_between_members_as_percent_of_their_mean_size": null}, "optB88-vdW against rev-vdW-DF2": {"on_each_member's_sign": {"agree": 1, "disagree": 0, "too_close_to_tell": 2}, "on_each_pair's_order": {"agree": 1, "disagree": 0, "too_close_to_tell": 2}, "mean_difference": 0.00333, "mean_absolute_difference_as_percent_of_the_mean_size": null, "mean_absolute_difference_in_changes_between_members_as_percent_of_their_mean_size": null}, "BEEF-vdW against rev-vdW-DF2": {"on_each_member's_sign": {"agree": 0, "disagree": 0, "too_close_to_tell": 3}, "on_each_pair's_order": {"agree": 1, "disagree": 0, "too_close_to_tell": 2}, "mean_difference": 0.0967, "mean_absolute_difference_as_percent_of_the_mean_size": null, "mean_absolute_difference_in_changes_between_members_as_percent_of_their_mean_size": null}}}]}